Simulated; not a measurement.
{"material": "P-3m1 Ba₅Nb₄O₁₅(0001) on R-3m LiCoO₂(0001)", "family": "junctions of semiconductors and insulators", "design": {"substrate": "LiCoO2", "film": "Ba5Nb4O15", "fit": 1}, "method": "One abrupt interface between two stoichiometric slabs in vacuum, at 0 K, with the film strained to the substrate. Indices are on the axes of each space group's standard setting. Each crystal was relaxed beforehand in r²SCAN+rVV10 in VASP. The learned potential PET-MAD ranked its faces and endings, and with D3 chose the arrangement, and but for magnetic metals and some other magnets set the film's thinning and inner displacements and each slab's far face, which DFT holds as they are. r²SCAN+rVV10 in our DFT code (PAW, 480 eV, dipole correction) relaxed up to 6 Å on each side of the interface, and the same atoms of each slab alone, for up to three pairs of endings. The values are those of the pair with the highest work of separation less the cost of its two cuts, which is the potential's less what the bare slabs gain in DFT. Band edges are those of the unstrained bulk crystals in HSE06, plus any spin–orbit shift from r²SCAN in VASP, lined up by the atoms' potentials in each slab's middle, and followed to the interface along any field there.", "check_against_measurements": {"summary": "The valence offsets were compared with published measurements on 103 pairs, whatever face was measured, and the conduction offsets on 40, many of them derived from measured gaps. They were 0.91 and 0.93 eV off (root mean square). Half of the valence offsets were within 0.38 eV, but 19 missed by over 1 eV, and the worst by 3.9 eV. Sorted afterwards, those with a face that is said to be made neutral by a partly filled plane, or with a warning of a field, did no better than predicting no change, and those with a gap of over 6 eV were about 1.2 eV off. The work and the dipole are unchecked. About a fifth of the library was added after this comparison: most of its magnets, ordered alloys and semimetals, every crystal of over 24 atoms, and those with Pr, Nd or a noble gas.", "properties": {"valence offset": {"bar": "missed, with a mean error in a change of 0.92 eV, against a bar of 0.35 and 1.76 for predicting no change", "least_change_taken_as_resolved": "0.95 eV"}, "conduction offset": {"bar": "missed, with a mean error in a change of 0.70 eV, against a bar of 0.35 and 1.42 for predicting no change", "least_change_taken_as_resolved": "0.95 eV"}}}, "known_limit": "Our DFT code often warns that a k-mesh, which is shifted off Γ, lacks the crystal's symmetry. For 107 bulk crystals with that warning, the HSE06 gaps were within 0.1 eV of VASP's. Its effect on the slabs is untested.", "warnings": ["LiCoO₂ is taken to have no magnetic order, and so has no spin here, whether or not r²SCAN would give it a moment.", "Nothing tests how far the two crystals would react in time, or whether this interface could be grown. Other faces, endings or oxygen contents can give very different values."], "caution": "Some of these results are doubtful; see the notes after them.", "substrate": {"formula": "LiCoO2", "space_group": "R-3m", "lattice_lengths_A": [2.803, 2.803, 13.86], "face": "(0001)", "cells_in_the_ending": 2, "outer_planes_before_relaxing": "Li, O₂ at 1.3 Å, Co₂ at 2.3 Å", "on_the_relaxed_bare_face": "each element's outermost atom lies at a depth of 0.0 Å for Li, 0.9 Å for O and 1.9 Å for Co", "hse06_gap_eV": 4.25, "r2scan_rvv10_gap_without_spin_orbit_coupling_eV": 1.92, "spin_orbit_coupling_included": false, "bare_ionisation_energy_eV": 4.05, "bare_electron_affinity_eV": -0.21}, "film": {"formula": "Ba5Nb4O15", "space_group": "P-3m1", "lattice_lengths_A": [5.789, 5.789, 11.753], "face": "(0001)", "cells_in_the_ending": 1, "outer_planes_before_relaxing": "Ba, O₃ at 0.5 Å, Nb at 1.3 Å, BaO₃ at 2.7 Å", "on_the_relaxed_bare_face": "each element's outermost atom lies at a depth of 0.0 Å for Ba, 0.3 Å for O and 1.2 Å for Nb", "note": "The lattice lengths are the unstrained crystal's, and the bare levels the strained film's.", "hse06_gap_eV": 4.1, "r2scan_rvv10_gap_without_spin_orbit_coupling_eV": 3.18, "spin_orbit_coupling_included": true, "bare_ionisation_energy_eV": 5.5, "bare_electron_affinity_eV": 1.4}, "fit": "1 cell of Ba₅Nb₄O₁₅(0001) on 4 of LiCoO₂(0001), with [1-210] along [1-210], in 27.2 Å² and 112 atoms; the film is strained by −3.2% and −3.2% in the plane and +2.8% along its normal", "values": {"valence_offset_eV": -2.03, "conduction_offset_eV": -2.18, "work_of_separation_J_per_m2": 2.06, "shortest_distance_across_A": 1.94, "interface_dipole_eV": -0.58, "alignment": "staggered (type II), with the lower conduction edge in Ba₅Nb₄O₁₅ and the higher valence edge in LiCoO₂"}, "standard_errors": {}, "definitions": {"valence_offset_eV": "The film's valence edge less the substrate's.", "conduction_offset_eV": "The film's conduction edge less the substrate's.", "work_of_separation_J_per_m2": "The energy to part the interface into two relaxed slabs, with the film still strained.", "shortest_distance_across_A": "The shortest distance between an atom of the substrate and one of the film.", "interface_dipole_eV": "How far joining raises the film's levels against the substrate's, from where a common vacuum level puts them."}, "search": ["the learned potential PET-MAD, with D3's dispersion, relaxed 32 placings, and has a work of separation of 2.21 J/m² for this one", "LiCoO₂(0001) is made neutral by a partly filled outer plane, and ends, before relaxing and in 2 cells of its face, in Li, O₂ at 1.3 Å, Co₂ at 2.3 Å", "Ba₅Nb₄O₁₅ ends, before relaxing and in one cell of its face, in Ba, O₃ at 0.5 Å, Nb at 1.3 Å, BaO₃ at 2.7 Å"], "other_endings": [], "bonding": "shortest distance across 1.94 Å (O–Li, the film's atom first); contacts within 1.17 times their covalent radii and 0.7 Å of both atoms' shortest: O–Li 11.0 per nm² at 1.94 Å, Ba–O 11.0 per nm² at 2.65–2.66 Å, Nb–Li 3.7 per nm² at 2.77 Å, Ba–Co 3.7 per nm² at 3.11 Å", "structure": {"cell_A": [[-5.606, 0.0, 0.0], [2.803, -4.855, 0.0], [0.0, 0.0, 56.0]], "symbols": "Li O O Co Co O O Li Li O O Co Co O O Li Li O O Co Co O O Li Li O O Co Co O O Li Li O O Co Co O O Li Li O O Co Co O O Li Li O O Co Co O O Li Li O O Co Co O O Li Ba O O O Nb Ba O O O Nb Ba O O O Nb O O O Ba Nb O O O Ba Ba O O O Nb Ba O O O Nb Ba O O O Nb O O O Ba Nb O O O Ba", "substrate_atoms": 64, "positions_from_the_learned_potential_A": [[-1.44, -4.07, 7.23], [-4.19, -2.42, 8.17], [-1.42, -2.44, 8.11], [0.01, -3.23, 9.13], [-2.81, -3.24, 9.18], [-1.39, -4.04, 10.18], [-0.02, -1.63, 10.16], [-1.4, -2.43, 11.47], [-2.8, -4.85, 11.48], [-2.8, -3.24, 12.78], [-0.0, -3.24, 12.78], [0.0, -1.62, 13.8], [-1.4, -4.05, 13.8], [-1.4, -2.43, 14.82], [-2.8, -4.86, 14.82], [0.0, -3.24, 16.11], [-2.8, -3.24, 16.11], [-1.4, -4.05, 17.4], [-0.0, -1.62, 17.4], [-2.8, -4.86, 18.42], [-1.4, -2.43, 18.42], [0.0, -3.24, 19.44], [-2.8, -3.24, 19.44], [-0.01, -1.62, 20.76], [-1.4, -4.05, 20.77], [-1.41, -2.43, 22.04], [1.4, -2.44, 22.05], [-2.81, -3.24, 23.07], [-0.0, -3.23, 23.07], [-0.0, -1.62, 24.04], [-1.4, -4.05, 24.07], [-0.01, -1.65, 25.88], [-2.85, -1.64, 7.23], [-2.79, -4.85, 8.17], [-2.82, -0.01, 8.11], [-1.39, -0.81, 9.13], [-4.21, -0.81, 9.18], [-2.79, -1.61, 10.18], [1.39, -4.06, 10.16], [-2.8, -0.0, 11.47], [-4.2, -2.43, 11.48], [-4.2, -0.81, 12.78], [-1.4, -0.81, 12.78], [1.4, -4.05, 13.8], [-2.8, -1.62, 13.8], [0.0, -4.86, 14.82], [-4.2, -2.43, 14.82], [-1.4, -0.81, 16.11], [-4.2, -0.81, 16.11], [-2.8, -1.62, 17.4], [1.4, -4.05, 17.4], [-4.2, -2.43, 18.42], [0.0, -4.86, 18.42], [-1.4, -0.81, 19.44], [-4.2, -0.81, 19.44], [1.39, -4.05, 20.77], [-2.81, -1.61, 20.77], [-2.81, -0.0, 22.04], [2.8, -4.85, 22.05], [-4.22, -0.82, 23.07], [-1.4, -0.82, 23.07], [1.39, -4.06, 24.07], [-2.81, -1.61, 24.07], [-0.01, -4.85, 25.15], [-0.01, -1.65, 48.77], [1.42, -4.14, 48.38], [-1.37, -4.02, 48.38], [-2.88, -1.64, 48.38], [-2.81, -0.03, 47.53], [-2.81, -3.27, 46.26], [-4.23, -0.84, 46.01], [-1.41, -0.86, 46.01], [0.0, -3.26, 46.01], [-0.01, -1.65, 44.95], [-2.81, -0.03, 43.69], [1.39, -2.46, 43.69], [-0.01, -0.03, 43.69], [-1.41, -2.46, 43.69], [-2.81, -3.27, 42.43], [1.4, -4.09, 41.38], [-1.41, -4.07, 41.38], [-2.82, -1.65, 41.38], [-0.01, -1.65, 41.17], [-2.81, -0.04, 39.88], [-4.23, -0.82, 39.02], [-1.43, -0.88, 39.02], [0.02, -3.27, 39.02], [-2.81, -3.27, 38.47], [-0.01, -1.65, 36.82], [1.41, -4.11, 36.28], [-1.39, -4.05, 36.28], [-2.85, -1.65, 36.28], [-2.81, -0.03, 35.41], [-2.81, -3.27, 34.12], [-4.22, -0.84, 33.91], [-1.41, -0.85, 33.92], [-0.01, -3.27, 33.91], [-0.01, -1.65, 32.87], [-2.81, -0.03, 31.6], [1.39, -2.46, 31.6], [-0.01, -0.03, 31.61], [-1.41, -2.46, 31.6], [-2.81, -3.27, 30.37], [1.39, -4.08, 29.3], [-1.41, -4.08, 29.3], [-2.81, -1.65, 29.3], [-0.01, -1.65, 29.11], [-2.81, -0.03, 27.86], [-4.19, -0.83, 26.9], [-1.44, -0.83, 26.9], [-0.01, -3.31, 26.88], [-2.81, -3.26, 26.23]], "relaxed_positions_A": [[-1.44, -4.07, 7.23], [-4.19, -2.42, 8.17], [-1.42, -2.44, 8.11], [0.01, -3.23, 9.13], [-2.81, -3.24, 9.18], [-1.39, -4.04, 10.18], [-0.02, -1.63, 10.16], [-1.4, -2.43, 11.47], [-2.8, -4.85, 11.48], [-2.8, -3.24, 12.78], [0.0, -3.24, 12.78], [0.0, -1.62, 13.8], [-1.4, -4.05, 13.8], [-1.4, -2.43, 14.82], [-2.8, -4.86, 14.82], [0.0, -3.24, 16.11], [-2.8, -3.24, 16.11], [-1.4, -4.05, 17.4], [0.0, -1.62, 17.4], [-2.8, -4.86, 18.42], [-1.4, -2.43, 18.42], [0.0, -3.24, 19.44], [-2.8, -3.24, 19.44], [-0.0, -1.62, 20.73], [-1.4, -4.05, 20.74], [-1.41, -2.44, 22.03], [1.4, -2.44, 22.03], [-2.81, -3.24, 23.04], [-0.0, -3.23, 23.05], [-0.0, -1.62, 24.04], [-1.4, -4.05, 24.06], [-0.0, -1.64, 25.89], [-2.85, -1.64, 7.23], [-2.79, -4.85, 8.17], [-2.82, -0.01, 8.11], [-1.39, -0.81, 9.13], [-4.21, -0.81, 9.18], [-2.79, -1.61, 10.18], [1.39, -4.06, 10.16], [-2.8, -0.0, 11.47], [-4.2, -2.43, 11.48], [-4.2, -0.81, 12.78], [-1.4, -0.81, 12.78], [1.4, -4.05, 13.8], [-2.8, -1.62, 13.8], [0.0, -4.86, 14.82], [-4.2, -2.43, 14.82], [-1.4, -0.81, 16.11], [-4.2, -0.81, 16.11], [-2.8, -1.62, 17.4], [1.4, -4.05, 17.4], [-4.2, -2.43, 18.42], [0.0, -4.86, 18.42], [-1.4, -0.81, 19.44], [-4.2, -0.81, 19.44], [1.39, -4.05, 20.74], [-2.8, -1.61, 20.74], [-2.81, -0.01, 22.03], [2.8, -4.86, 22.03], [-4.22, -0.82, 23.05], [-1.4, -0.82, 23.05], [1.39, -4.05, 24.06], [-2.81, -1.62, 24.06], [-0.0, -4.86, 25.08], [-0.01, -1.64, 48.79], [1.43, -4.13, 48.4], [-1.37, -4.01, 48.41], [-2.88, -1.63, 48.4], [-2.81, -0.02, 47.55], [-2.81, -3.26, 46.28], [-4.23, -0.83, 46.03], [-1.41, -0.85, 46.03], [0.0, -3.25, 46.03], [-0.01, -1.64, 44.98], [-2.81, -0.02, 43.72], [1.39, -2.45, 43.71], [-0.01, -0.02, 43.72], [-1.41, -2.45, 43.71], [-2.81, -3.26, 42.45], [1.4, -4.07, 41.4], [-1.41, -4.06, 41.4], [-2.82, -1.64, 41.4], [-0.01, -1.64, 41.2], [-2.81, -0.02, 39.91], [-4.23, -0.8, 39.04], [-1.42, -0.86, 39.04], [0.03, -3.26, 39.04], [-2.81, -3.26, 38.5], [-0.01, -1.64, 36.84], [1.41, -4.1, 36.3], [-1.39, -4.03, 36.3], [-2.85, -1.64, 36.3], [-2.81, -0.02, 35.44], [-2.81, -3.26, 34.15], [-4.21, -0.83, 33.94], [-1.41, -0.84, 33.94], [-0.0, -3.26, 33.94], [-0.01, -1.64, 32.89], [-2.81, -0.02, 31.63], [1.39, -2.45, 31.63], [-0.01, -0.02, 31.63], [-1.41, -2.45, 31.63], [-2.81, -3.26, 30.37], [1.39, -4.07, 29.33], [-1.4, -4.07, 29.33], [-2.81, -1.63, 29.33], [-0.01, -1.64, 29.11], [-2.81, -0.02, 27.85], [-4.19, -0.82, 26.92], [-1.43, -0.82, 26.92], [-0.01, -3.28, 26.92], [-2.81, -3.25, 26.16]], "largest_force_eV_per_A": 0.009}, "notes_on_the_results": {"warnings": ["LiCoO₂'s bare levels, and so the dipole, are those of its partly filled plane, and may be far from a real surface's. So may the line-up, where the crystals hardly bond.", "In the slab of Ba₅Nb₄O₁₅, the elements' potentials have shifted from the bulk's by amounts that differ by 0.28 eV, and their mean places its edges.", "The joined cell has rearranged, moving an atom of Li in LiCoO₂ by 1.7 Å, and another search could end elsewhere.", "The crystals have begun to react or mix, and the values include that. These atoms have lost at least half of their shortest bonds to their own crystal, and are bonded to the other: 1 Li of LiCoO₂ (from O to O).", "Alone, the slab of LiCoO₂ has rearranged, moving an atom of Li by 2.8 Å. Its bare levels are that slab's, and the work is measured against it."]}, "run_times": ["structure search with the learned potential PET-MAD and D3 (112 atoms): 283 s on 16 vCPUs (AMD EPYC).", "r²SCAN+rVV10 potentials and edges of a bulk crystal in our DFT code, 2 runs (4 to 24 atoms): 6 s each on 16 vCPUs (AMD EPYC).", "HSE06 band edges of a bulk crystal in our DFT code (4 atoms): 6 s on 16 vCPUs (AMD EPYC).", "HSE06 band edges of a bulk crystal in our DFT code (24 atoms): 9 s on 60 vCPUs (AMD EPYC).", "r²SCAN+rVV10 relaxation of a slab in our DFT code, 3 runs (48 to 112 atoms): 38 to 365 s each on 16 vCPUs (AMD EPYC, Intel Xeon).", "r²SCAN+rVV10 single point of a slab in our DFT code, 3 runs (48 to 112 atoms): 56 to 258 s each on 16 vCPUs (Intel Xeon)."]}